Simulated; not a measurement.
{"what": "One Ar atom of 25 eV hits bare Si(100), with buckled dimers (p(2×2)), after adding 8.5 F per nm², along the normal, as an ion from a plasma would", "aimed_at": "a point 0.1 Å from the highest Si atom", "series": "Other records change one of the energy, the projectile, the angle, the aim and the surface.", "method": "Born–Oppenheimer dynamics on r²SCAN forces from plane-wave PAW DFT in VASP, at a cutoff of 400 eV, with the PAW files Si_GW, H_GW, F_GW_new and Ar_GW, the Γ point, Gaussian smearing of 0.08 eV and no dipole correction. Our script moved the atoms by velocity Verlet, with a varying time step. The slab was relaxed in r²SCAN, to forces of 0.04 eV/Å, and starts at rest, with no thermal or zero-point motion. The Ar arrives as a neutral atom with 25 eV far from the surface, and stands for an ion that has been neutralised on its way in. The atoms at the slab's back are on weak springs, with friction and a mass of at least 16 daltons, so that they take up the shock as a deep solid would. Atoms over 6.1 Å to the side of the first contact have a weaker friction, which takes up what would have spread sideways, unless the projectile has touched them or they're off their sites. Spin-polarised states are tried as atoms come loose. They're also tried every 70 steps while a bond is broken. From 147 fs on, up to 32 more trials come every four steps while a recoil of B, C, N, O, S, Se, Mo or W that has been torn from its bonds has no moment, or has come back with a high spin (when a lower one is tried), and up to 20 of them every ten steps while a bond is broken and there's no spin. A torn recoil counts as loose. If a trial's state is lower, and the atom or group that gains the moment is loose, that gets the difference back as motion, having been pulled back by too high a state. Otherwise the difference is lost. Whatever comes clear of the slab is taken out of the cell, and its energy is corrected for the rest of its way by calculating it and the slab apart. The run ends 60 fs after the last atom had 1 eV or was on its way out, or at a limit of time or steps. It goes on for up to 510 fs after the hardest collision while a halogen, or a projectile heavier than He, is driven in and most of the energy is potential, since it may then rebound. If a bond has changed, an atom other than H is over 2 Å from its place, or the slab has gained or lost an atom, it's then relaxed with its back held, which is a sudden quench.", "surface": "The slab was cut from the bulk crystal, with 7 atomic layers and an H-capped back. The lowest 2 layers and their H are held. The p(2×2) buckling stands in for the real face's closely related c(4×2). The modified layer is the lowest of 7,767 structures that a search on learned potentials tried, of which r²SCAN+rVV10 in our DFT code relaxed and ranked the best. It needn't be the form that a plasma leaves. For this impact it was repeated sideways, to 2 times the area and thickened by 2.7 Å of its crystal. The cell is Si₁₄₄F₂₀H₃₂, over 236 Å², and 13.2 Å thick. Here only 64 atoms count as its back, and the rest are free. Before the impact, as judged by distance, 20 of the cell's 20 F atoms are already bonded to the host (as 12 SiF and 4 SiF₂).", "known_errors": "This is one trajectory, and no yield or mean. The first collision changes smoothly with the aim and the energy, but what leaves and what damage stays can change wholly with a shift of a few tenths of an Å, as a real surface's vibrations would bring. The surface is undamaged, where one under a plasma is soon disordered. The electrons stay in their ground state, so an ion's neutralisation energy and any heating of the electrons are left out. Along the part of its path that lies no more than 1 Å outside the slab, Lindhard and Scharff's formula puts the projectile's loss to them at 0.4 eV (1% of its energy), which is only a rough guide for so slow an atom. The usual cells' sizes and frictions were tested with the learned potential NEP89 and a ZBL repulsion, on 780 impacts of Ar at 25 to 75 eV on 13 surfaces, against cells of about 800 to 1,500 atoms, which for the amorphous ones were wider but no deeper. The projectile's fate was the same in 97%, and the energy that it kept differed by a mean 0.4% of the impact's. Where either cell lost an atom off its top, both lost as many in about 70%. The counts of broken bonds differed by 28% of their mean. This sort of impact hasn't been checked against measurements.", "depths": "Depths count down from the host's top, which is the highest atom of its own elements in the slab at rest, outside any loose molecule, and are negative above that. Bonds are judged by distance.", "first_atoms_near_the_line_of_flight_in_r²SCAN": [{"atom": "F", "depth_Å": -1.36, "off_the_line_by_Å": 0.78, "bonded_to": "1 Si", "its_shortest_bond_Å": 1.59, "Bader_charge_e": -0.83}, {"atom": "Si", "depth_Å": 0.0, "off_the_line_by_Å": 0.1, "bonded_to": "2 Si and 2 F", "its_shortest_bond_Å": 1.59, "Bader_charge_e": 1.54}, {"atom": "F", "depth_Å": -0.47, "off_the_line_by_Å": 1.58, "bonded_to": "1 Si", "its_shortest_bond_Å": 1.61, "Bader_charge_e": -0.85}, {"atom": "Si", "depth_Å": 1.28, "off_the_line_by_Å": 1.87, "bonded_to": "4 Si", "its_shortest_bond_Å": 2.35}], "outcome_in_r²SCAN": "The Ar is reflected, and keeps 0.27 eV (1.1% of its energy). Nothing else leaves within 539 fs. Once relaxed, atoms of the slab that have moved by over 1 Å: 2 F (the deepest began 0.5 Å above the host's top), of which 1 took a like atom's place (1 with no change of bonds, as when a group turns). The furthest move is 7.03 Å. Bonds between its remaining atoms that are broken: 1 Si–F and 1 Si–Si. New ones: 2 Si–F (1.76 Å).", "the_trajectory_in_r²SCAN": {"fs": 539, "steps": 225, "the_projectile's_greatest_depth_Å": -1.28, "its_closest_approaches_Å": {"F": 1.63, "Si": 1.98}, "falls_to_a_lower_electronic_state": ["0.09 eV at 268 fs"], "what_came_clear": [{"what": "Ar", "through": "the top", "clear_after_fs": 480, "kinetic_energy_far_away_eV": 0.27, "degrees_from_the_normal": 13, "turned_by_degrees": 167, "cost_of_the_rest_of_its_way_when_taken_out_eV": 0.03}], "greatest_kinetic_energy_of_one_of_the_slab's_atoms_eV": {"Si": {"in_the_trajectory": 3.72, "from_a_head-on_collision_of_two_free_atoms": 24.24}, "F": {"in_the_trajectory": 13.19, "from_a_head-on_collision_of_two_free_atoms": 21.84}}, "where_the_energy_is_at_the_end_eV": {"the_motion_of_all_that_left": 0.27, "the_motion_of_all_that_stayed": 6.64, "potential_energy": 10.28, "taken_up_by_friction": 7.94, "lost_in_changes_of_electronic_state": 0.08, "lost_by_the_total's_error": -0.22}, "some_steps": {"columns": ["fs", "the projectile's depth, Å", "its kinetic energy, eV", "its nearest atom, Å", "the slab's kinetic energy, eV", "the potential energy, eV"], "rows": [[1.2, -4.48, 25.01, "F 3.22", 0.0, -0.01], [7.1, -3.83, 24.86, "F 2.59", 0.0, 0.14], [13.0, -3.18, 23.19, "F 2.01", 0.07, 1.72], [20.4, -2.48, 13.63, "F 1.63", 3.85, 7.52], [30.6, -1.87, 6.09, "F 1.95", 14.21, 4.64], [52.7, -1.36, 0.46, "Si 2.21", 15.95, 8.5], [93.5, -1.29, 0.42, "F 2.95", 12.49, 11.94], [178.2, -1.5, 0.32, "F 2.89", 4.82, 18.74], [262.2, -2.01, 0.15, "F 2.73", 7.27, 14.72], [387.8, -3.14, 0.2, "F 3.07", 7.89, 11.84], [471.2, -4.07, 0.3, "F 3.49", 7.55, 10.68], [512.7, null, null, null, 6.67, 10.79]]}}, "the_hardest_collision": {"about": "The step with the greatest force on the projectile, before anything had left. Its potential energy counts from the slab at rest and the projectile far away, and is a single point in each method on r²SCAN's structures. ", "fs": 20.4, "depth_Å": -2.48, "nearest_atom": "F", "distance_Å": 1.63, "r²SCAN_force_eV_per_Å": 24.3, "the_projectile's_kinetic_energy_eV": 13.63, "potential_energy_eV": {"r²SCAN": 7.52, "r²SCAN+rVV10": 7.41, "PBEsol": 7.11, "RPBE": 7.86}, "the_methods'_spread": "0.75 eV, which is 3% of the impact's energy"}, "afterwards": {"about": "The slab was relaxed in r²SCAN to forces of 0.05 eV/Å, which can leave a few tenths of an eV of strain. The lasting energy is that of this slab, and of each atom or group that was taken out, relaxed and at rest, over the untouched slab's and the free projectile's. The other methods' are single points on r²SCAN's structures. One k-point couples the damage to its periodic images, so each method's value includes +0.21 eV, by which a shifted 2×2 mesh changes r²SCAN's on the same structures.", "lasting_energy_eV (negative is downhill)": {"r²SCAN": 3.56, "r²SCAN+rVV10": 3.55, "PBEsol": 3.14, "RPBE": 3.26}, "methods_on_its_sign": "they agree", "starting_places_with_no_like_atom_within_1_Å": "1 F", "the_furthest_moves_of_over_1_Å": ["F from 0.48 -0.62 1.36 to 3.35 -3.48 -4.38", "F from -1.18 1.05 0.47 to -0.07 -0.05 1.58"]}, "starting_structure": {"about": "36 atoms at and beneath the first contact, relaxed in r²SCAN. All places are in Cartesian Å, with x and y from the aim, and z from the host's top. The line of flight crosses x = y = 0 at z = 0.00.", "cell": [[10.872, 10.872, 0.0], [-10.872, 10.872, 0.0], [0.0, 0.0, 27.2]], "r²SCAN_gap_on_these_k-points_eV": 1.16, "atoms": ["F -2.94 2.81 1.45", "F 2.88 2.43 1.44", "F -2.57 -3.02 1.44", "F 5.36 -0.04 1.44", "F -0.10 5.38 1.44", "F -0.10 -5.49 1.44", "F -5.51 -0.04 1.44", "F 2.32 -2.45 1.37", "F 0.48 -0.62 1.36", "F -1.18 1.05 0.47", "F 3.99 -4.11 0.47", "Si -0.09 -0.03 0.00", "Si 2.90 -3.03 0.00", "Si 3.27 2.06 -0.07", "Si -2.19 -3.40 -0.07", "Si 4.99 0.35 -0.07", "Si -0.47 -5.11 -0.07", "Si -0.47 5.76 -0.07", "Si -3.19 3.06 -0.11", "Si 1.46 1.17 -1.28", "Si -1.30 -1.59 -1.28", "Si 4.10 -1.47 -1.28", "Si 1.34 -4.23 -1.28", "Si 4.17 3.86 -1.28", "Si -1.37 3.96 -1.29", "Si -4.09 1.24 -1.29", "Si 0.06 2.57 -2.57", "Si -2.70 -0.18 -2.57", "Si 2.73 -0.20 -2.71", "Si 0.08 -2.85 -2.71", "Si -1.32 1.19 -3.93", "Si 1.40 3.91 -3.97", "Si -4.03 -1.53 -3.97", "Si 4.10 1.17 -4.05", "Si 1.40 -1.53 -4.08", "Si 0.02 -0.14 -5.36"]}, "run_times": ["r²SCAN relaxation in VASP (196 atoms): 2,515 s on 32 vCPUs (Intel Xeon).", "single points of a free atom or molecule in VASP, in several spin states (r²SCAN) (1 atoms): 32 s on 16 vCPUs (AMD EPYC).", "a leg of a r²SCAN trajectory in VASP, 7 runs (197 atoms): 2,073 to 7,435 s each on 32 vCPUs (AMD EPYC).", "single points in VASP (r²SCAN, r²SCAN+rVV10, PBEsol, RPBE), 3 runs (196 to 197 atoms): 479 to 609 s each on 32 vCPUs (AMD EPYC, Intel Xeon).", "single points of a free atom or molecule in VASP, in several spin states (r²SCAN, r²SCAN+rVV10, PBEsol, RPBE) (1 atoms): 54 s on 16 vCPUs (AMD EPYC).", "r²SCAN relaxation in VASP, after an impact (196 atoms): 4,049 s on 32 vCPUs (AMD EPYC).", "single point in VASP (r²SCAN), 2 runs (196 atoms): 817 to 891 s each on 32 vCPUs (AMD EPYC).", "r²SCAN single point in VASP, with Bader's charges by critic2 (196 atoms): 583 s on 32 vCPUs (AMD EPYC)."]}